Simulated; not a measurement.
{"formula": "Cu3FeCr8Se16", "space_group": "P-4m2", "property": "Bader charges", "method": {"name": "r²SCAN, with Bader's analysis of the density", "program": "our DFT code", "known_error": "In our tests on over 100 crystals, our DFT code's and VASP's mean charges of an element differed by 0.01 e in the median, and by about 0.3 e at most, in perchlorates, where our DFT code's match a calculation with all the electrons."}, "notes": ["Sites are numbered by element in the order of the structure's list, and are given only where an element's atoms differ by 0.05 e or more.", "A Bader charge is not an oxidation state: in a salt it's usually smaller, and in an alloy it also counts how the atoms share the space.", "Our own script averages the atoms' charges, and gives any maximum of the density on a bond between two like atoms of a non-metal or metalloid to those atoms.", "Electrons between the atoms, as in an electride, count as an atom's unless the density has a maximum there.", "The remaining notes are on the crystal's structure and ground state.", "Without a U, r²SCAN can turn an insulating sulfide or selenide with moments into a metal, as r²SCAN did GaV₄S₈ in our tests, though most such metals had no gap in HSE06 either.", "r²SCAN can give a metal moments that are too large, or that the real one lacks, and can choose the wrong order."], "caution": "The crystal's structure or ground state is in some doubt; see the notes after the results.", "structure": {"cell": {"a": 7.36, "c": 10.411}, "sites": [["Cu", "1a", 0, 0, 0], ["Cu", "2g", 0, 0.5, 0.2494], ["Fe", "1c", 0.5, 0.5, 0.5], ["Cr", "4j", 0.246, 0, 0.3746], ["Cr", "4k", 0.2499, 0.5, 0.8777], ["Se", "4j", 0.2342, 0, 0.6181], ["Se", "4j", 0.2644, 0, 0.1319], ["Se", "4k", 0.2351, 0.5, 0.6328], ["Se", "4k", 0.2641, 0.5, 0.117]], "relaxed_in": "r²SCAN", "starting_structure": "a guess, made by putting other elements into another crystal's structure, and relaxing or resizing it with learned potentials"}, "values": {"mean_charges_e": {"Cu": 0.5, "Fe": 1.06, "Cr": 1.25, "Se": -0.78}, "charges_of_unlike_sites_e": {"Se1": -0.76, "Se2": -0.76, "Se3": -0.86, "Se4": -0.76}, "mean_basin_volumes_Å3": {"Cu": 15.0, "Fe": 13.8, "Cr": 10.6, "Se": 26.3}}, "ground_state": {"method": "r²SCAN", "program": "our DFT code", "energy_above_hull_meV_per_atom": 1, "magnetic_order": "ferrimagnetic"}, "notes_on_the_results": {"notes": ["The remaining notes are on the crystal's structure and ground state.", "The Fe ions lie on a symmetry axis and, by a rough count from the net moment, may have their d level partly filled, and no run started from a Jahn–Teller distortion that alternates from ion to ion. So r²SCAN could have missed a gap that needs such a distortion, or an order of the orbitals or charges."]}, "run_times": {"this_property": ["Our DFT code, r²SCAN single point with Bader charges (28 atoms, 150 k-points, spin-polarised): 7.1 min on 16 vCPUs (Intel Xeon)."]}}